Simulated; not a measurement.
{"formula": "Hf4NSe5", "space_group": "C2/m", "property": "plasma frequency and Fermi velocity", "method": {"name": "r²SCAN", "program": "The DFT code and BoltzTraP2 26.3.1", "known_error": "In our tests on 28 metals, its plasma frequencies missed the measured ones by 13% in the median and were mostly too high, most of all in the magnets Fe and FeSn, at 1.7 and 2.6 times the measured."}, "notes": ["BoltzTraP2 interpolated the bands from 13885 irreducible k-points. The sums over the Fermi surface are at 300 K, without spin–orbit coupling. The plasma frequency is Drude's, unscreened. All electrons are taken to have one mean free path λ, which isn't calculated. Correlations that make electrons heavier are left out."], "structure": {"cell": {"a": 16.106, "b": 3.576, "c": 7.326, "beta": 102.66}, "sites": [["Hf", "4i", 0.1426, 0, 0.0708], ["Hf", "4i", 0.5007, 0, 0.7843], ["N", "2a", 0, 0, 0], ["Se", "2c", 0, 0, 0.5], ["Se", "4i", 0.3301, 0, 0.178], ["Se", "4i", 0.3353, 0, 0.6625]], "relaxed_in": "r²SCAN", "starting_structure": "a guess, made by putting other elements into a known structure and scaling its cell"}, "values": {"plasma_frequency_eV": 2.29, "rms_fermi_velocity_1e5_m_per_s": 3.95, "resistivity_times_mean_free_path_1e-16_ohm_m2": 40.2, "lowest_plasma_frequency_eV": 0.96, "highest_plasma_frequency_eV": 3.58, "resistivity_times_mean_free_path_along_best_axis_1e-16_ohm_m2": 17.0, "resistivity_times_mean_free_path_along_worst_axis_1e-16_ohm_m2": 177}, "ground_state": {"method": "r²SCAN", "program": "dft", "energy_above_hull_meV_per_atom": 106, "magnetic_order": "none"}, "notes_on_the_results": {"notes": ["The plasma frequency is 3.58 eV along b, 1.40 at 17° from a and 0.96 at 17° from the normal to the ab plane, with a root mean square of 2.29. On their own k-mesh, these sums have 0.26 states per eV and atom at the Fermi level.", "The resistivity times λ is 17.0 × 10⁻¹⁶ Ω m² along b, 99.2 along [10−1] and 177 at 22° from the normal to the ab plane, with a harmonic mean of 40.2."]}, "run_times": {"this_property": ["r²SCAN single point with band energies, 20 runs (10 atoms, 240 k-points): from 15 s (bands at 113 k-points) to 2.4 min (bands at 2,018 k-points) on 16 vCPUs (Intel Xeon), summing to 16 min.", "BoltzTraP2, band interpolation and Boltzmann transport, 4 runs (10 atoms, 3 bands): from 2 s (113 irreducible k-points) to 15 s (2,018 irreducible k-points) on 4 vCPUs (AMD EPYC), summing to 22 s.", "BoltzTraP2, band interpolation and Boltzmann transport, 2 runs (10 atoms, 3 bands): 68 s (6,421 irreducible k-points) and 7.1 min (13,885 irreducible k-points) on 32 vCPUs (AMD EPYC).", "Together these used 8.8 vCPU-hours."]}}